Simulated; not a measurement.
{"title": "Ordered monolayers of R–SH (R = undec-10-enyl) on bare Ta(110)", "method": "Plane-wave PAW DFT in VASP 6.6.1, at 0 K with no vibrations. rev-vdW-DF2 relaxed the structures, and r²SCAN+rVV10, optB88-vdW and BEEF-vdW are single points on those. The three vdW-DFs use VASP's recommended PAW datasets at 500 eV, and r²SCAN+rVV10 harder ones at 600 eV. The single points have real-space projectors, a dipole correction and on a metal a finer mesh of k-points than the relaxations. Smearing is Gaussian, of 0.15 eV on a metal and otherwise 0.03, and energies are extrapolated to none. At each density, rigid molecules with extended chains were packed from random starts, the learned potential PET-MAD-S with D3 relaxed and varied the best of those, and DFT relaxed the lowest few. The free molecule is the lowest of up to four conformers, with its chain extended.", "known_errors": "This kind of calculation missed our marks against measured monolayers, each of which was compared at its measured density, or else at the one with the lowest energy per molecule. For 33 layers the change of work function was off by 0.5 to 0.6 eV (69 to 87%, by the functional), mostly too negative, which is about as poor as guessing one value. Only 8 of those were measured from a clean face, and there rev-vdW-DF2 was off by 0.4 eV (56%). The tilts of 22 were off by 23° (109%), mostly too large. The thicknesses of 13 were off by 18%, and the densities of 18 by 19%, both mostly too small. The energies are unchecked. A second, harder search of 55 random layers found a packing over 0.1 eV lower for 3 of them, by up to 0.3 eV (16%). It moved their changes of work function, which depend strongly on the packing, by about 0.14 eV (12%) on average, and by up to 1.6 eV. Finer k-points moved 16 layers' energies by at most 0.02 eV (0.3% on average). The layer is a perfect crystal with at most three molecules in its cell, on a flat face. So small a cell can space the heads unevenly, which overstates a layer's crowding. A real layer has disordered chains, domains and pinholes, and may rebuild the face, as thiolates do on Cu, Ag and Au by binding adatoms. The search started from the stated form of the head, with acidic protons free to move, so another form may be lower. No barrier to forming the layer, or to its falling apart, was calculated. The energies leave out the entropy that a gas loses on binding, and any solvent, so they don't by themselves say which density forms. ", "face": {"name": "bare Ta(110)", "made": "The slab was cut from the bulk crystal, with 4 atomic layers. The lowest 2 are held at the bulk's places. It keeps the lattice constants of r²SCAN+rVV10, and was relaxed again in each layer's own cell."}, "molecule": {"formula": "C₁₁H₂₂S", "smiles": "SCCCCCCCCCC=C", "R": "undec-10-enyl"}, "equation": "R–SH → RS* + ½ H₂", "notation": "* marks what is on the face, and a negative energy is downhill from the clean face and the gas. A tilt is from the face's normal, and the thickness runs from the clean face's highest atom to each molecule's highest, both other than H, and is averaged over the cell's molecules. The change of work function is that of the vacuum level over the face, against that under the slab.", "layers": [{"molecules_per_nm²": 5.21, "area_per_molecule_Å²": 19.2, "molecules_in_the_cell": 2, "k_points": "6×8", "energy_of_the_equation_per_molecule_eV": {"rev-vdW-DF2": -3.42, "r²SCAN+rVV10": -3.74, "optB88-vdW": -3.7, "BEEF-vdW": -2.82}, "energy_per_area_in_rev-vdW-DF2_eV_per_nm²": -17.8, "change_of_work_function_eV": {"rev-vdW-DF2": -2.22, "r²SCAN+rVV10": -2.39, "optB88-vdW": -2.18, "BEEF-vdW": -2.14}, "work_function_of_the_clean_slab_eV": {"rev-vdW-DF2": 5.06, "r²SCAN+rVV10": 5.02, "optB88-vdW": 4.99, "BEEF-vdW": 5.01}, "tilt_of_each_tail_degrees": [29, 30], "thickness_Å": 14.2, "gauche_bonds_within_the_cell's_tails": 0, "each_molecule's_bonds_to_the_face_Å": ["S–Ta 2.40, S–Ta 2.48, S–Ta 2.67, S–Ta 2.71", "S–Ta 2.43, S–Ta 2.47, S–Ta 2.51, S–Ta 3.34"], "packings_relaxed_with_the_potential": 80, "DFT's_other_packings_above_it_eV_per_molecule": [0.07, 0.07]}, {"molecules_per_nm²": 4.35, "area_per_molecule_Å²": 23.0, "molecules_in_the_cell": 1, "k_points": "8×10", "energy_of_the_equation_per_molecule_eV": {"rev-vdW-DF2": -3.59, "r²SCAN+rVV10": -3.88, "optB88-vdW": -3.84, "BEEF-vdW": -3.23}, "energy_per_area_in_rev-vdW-DF2_eV_per_nm²": -15.6, "change_of_work_function_eV": {"rev-vdW-DF2": -2.08, "r²SCAN+rVV10": -2.24, "optB88-vdW": -2.04, "BEEF-vdW": -2.0}, "work_function_of_the_clean_slab_eV": {"rev-vdW-DF2": 4.98, "r²SCAN+rVV10": 5.01, "optB88-vdW": 4.99, "BEEF-vdW": 5.01}, "tilt_of_each_tail_degrees": [36], "thickness_Å": 13.4, "gauche_bonds_within_the_cell's_tails": 0, "each_molecule's_bonds_to_the_face_Å": ["S–Ta 2.42, S–Ta 2.43, S–Ta 2.74, S–Ta 2.78"], "packings_relaxed_with_the_potential": 60, "DFT's_other_packings_above_it_eV_per_molecule": [0.03, 0.09]}, {"molecules_per_nm²": 3.72, "area_per_molecule_Å²": 26.8, "molecules_in_the_cell": 2, "k_points": "4×9", "energy_of_the_equation_per_molecule_eV": {"rev-vdW-DF2": -3.63, "r²SCAN+rVV10": -3.93, "optB88-vdW": -3.87, "BEEF-vdW": -3.24}, "energy_per_area_in_rev-vdW-DF2_eV_per_nm²": -13.5, "change_of_work_function_eV": {"rev-vdW-DF2": -1.89, "r²SCAN+rVV10": -2.03, "optB88-vdW": -1.86, "BEEF-vdW": -1.81}, "work_function_of_the_clean_slab_eV": {"rev-vdW-DF2": 5.02, "r²SCAN+rVV10": 5.0, "optB88-vdW": 4.98, "BEEF-vdW": 5.0}, "tilt_of_each_tail_degrees": [49, 47], "thickness_Å": 11.6, "gauche_bonds_within_the_cell's_tails": 0, "each_molecule's_bonds_to_the_face_Å": ["S–Ta 2.42, S–Ta 2.45, S–Ta 2.69, S–Ta 2.87", "S–Ta 2.42, S–Ta 2.43, S–Ta 2.73, S–Ta 2.80"], "packings_relaxed_with_the_potential": 78, "DFT's_other_packings_above_it_eV_per_molecule": [0.01, 0.08]}], "between_the_densities": {"molecules_per_nm²_with_the_lowest_energy_per_molecule": {"rev-vdW-DF2": 3.72, "r²SCAN+rVV10": 3.72, "optB88-vdW": 3.72, "BEEF-vdW": 3.72}, "one_density_is_within_0.05_eV_of_the_lowest_in_every_method": true, "energy_of_each_added_molecule_eV": {"from 3.72 to 4.35 per nm²": {"rev-vdW-DF2": -3.4, "r²SCAN+rVV10": -3.6, "optB88-vdW": -3.7, "BEEF-vdW": -3.2}, "from 4.35 to 5.21 per nm²": {"rev-vdW-DF2": -2.6, "r²SCAN+rVV10": -3.0, "optB88-vdW": -3.0, "BEEF-vdW": -0.8}}, "note": "An added molecule's energy is a small difference between two layers, which magnifies their errors several times."}, "structure_of_one_layer": {"molecules_per_nm²": 4.35, "cell_Å": [[4.754, 2.689, 0.0], [-3.803, 2.689, 0.0], [0.0, 0.0, 42.0]], "atoms_Å": ["Ta 0.95 1.34 1.00 held", "Ta 1.90 2.69 3.33 held", "Ta -1.93 1.31 5.63", "Ta -1.02 2.59 7.90", "Ta 0.00 4.03 1.00 held", "Ta 0.00 0.00 3.33 held", "Ta 0.97 1.38 5.64", "Ta 1.90 2.69 8.08", "Ta -1.90 1.34 1.00 held", "Ta -0.95 2.69 3.33 held", "Ta 0.00 4.03 5.68", "Ta 0.07 0.10 7.91", "S -0.02 4.04 9.56", "C -0.22 4.08 11.41", "C -0.19 5.50 11.95", "C -0.59 5.55 13.43", "C -0.57 6.96 14.03", "C -1.02 7.00 15.49", "C -1.01 8.40 16.10", "C -1.48 8.43 17.55", "C -1.44 9.82 18.17", "C -1.89 9.84 19.64", "C -1.83 11.21 20.25", "C -1.07 11.54 21.30", "H -1.18 3.59 11.60", "H 0.59 3.46 11.83", "H 0.81 5.94 11.80", "H -0.88 6.13 11.36", "H -1.60 5.12 13.55", "H 0.09 4.90 14.02", "H 0.46 7.38 13.94", "H -1.22 7.62 13.42", "H -0.37 6.33 16.09", "H -2.04 6.57 15.56", "H 0.01 8.82 16.03", "H -1.65 9.07 15.49", "H -2.52 8.03 17.61", "H -0.86 7.74 18.16", "H -2.08 10.51 17.58", "H -0.41 10.23 18.10", "H -2.93 9.46 19.70", "H -1.26 9.15 20.23", "H -2.44 11.98 19.77", "H -0.44 10.80 21.81", "H -1.06 12.56 21.70"]}, "run_times": ["rev-vdW-DF2 relaxation of a molecule in VASP, with the learned potential PET-MAD-S choosing the steps, 4 runs (34 atoms): 273 to 756 s each on 32 vCPUs (AMD EPYC).", "single points of a molecule in VASP, in rev-vdW-DF2, optB88-vdW, BEEF-vdW (34 atoms): 406 s on 32 vCPUs (AMD EPYC).", "single points of a molecule in VASP, in r²SCAN+rVV10 (34 atoms): 473 s on 32 vCPUs (Intel Xeon).", "rev-vdW-DF2 relaxation of a molecule in VASP, with the learned potential PET-MAD-S choosing the steps (2 atoms): 160 s on 8 vCPUs (AMD EPYC).", "single points of a molecule in VASP, in rev-vdW-DF2, optB88-vdW, BEEF-vdW (2 atoms): 206 s on 8 vCPUs (AMD EPYC).", "single points of a molecule in VASP, in r²SCAN+rVV10 (2 atoms): 183 s on 8 vCPUs (AMD EPYC).", "search over packings with the learned potential PET-MAD-S and D3, 2 runs (86 to 94 atoms): 459 to 540 s each on 32 vCPUs (AMD EPYC).", "rev-vdW-DF2 relaxation in VASP, with the learned potential PET-MAD-S choosing the steps, 6 runs (86 to 94 atoms): 1,622 to 3,379 s each on 32 vCPUs (AMD EPYC, Intel Xeon).", "rev-vdW-DF2 relaxation in VASP, with the learned potential PET-MAD-S choosing the steps, 12 runs (12 to 45 atoms): 560 to 4,758 s each on 16 vCPUs (AMD EPYC, Intel Xeon).", "single points in VASP, in rev-vdW-DF2, optB88-vdW, BEEF-vdW, 5 runs (86 to 94 atoms): 2,913 to 4,665 s each on 32 vCPUs (AMD EPYC).", "single points in VASP, in rev-vdW-DF2, optB88-vdW, BEEF-vdW, 7 runs (12 to 45 atoms): 1,809 to 4,539 s each on 16 vCPUs (AMD EPYC, Intel Xeon).", "single points in VASP, in r²SCAN+rVV10, 6 runs (12 to 94 atoms): 2,245 to 7,506 s each on 32 vCPUs (AMD EPYC).", "single points in VASP, in rev-vdW-DF2, with spin, 2 runs (86 to 94 atoms): 784 to 1,754 s each on 32 vCPUs (AMD EPYC).", "search over packings with the learned potential PET-MAD-S and D3 (45 atoms): 249 s on 16 vCPUs (Intel Xeon).", "single points in VASP, in rev-vdW-DF2, with spin (45 atoms): 1,308 s on 16 vCPUs (Intel Xeon)."]}